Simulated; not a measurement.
{"series": "Thermal ALD from Ru(cymene)(chd) and O3 and then H2", "what_changes": "the film or its face", "about": "These values are gathered from the members' own records, and the series may have further members that aren't given here. A pair of members is compared in the methods that have both. The methods disagree on it if two put it in opposite orders, each by more than any stated margin, and it's otherwise too close to tell if one is within that margin. Signs are counted likewise. A percentage is null where the mean size is within the margin. Agreement between methods doesn't show that they're right.", "quantities": [{"quantity": "the lowest temperature at which the film grows, limited or not, in K", "methods_and_checks": ["Our own mean-field simulations of thermal ALD on one face of the film, every 25 °C from 50 to 650 °C, with rate constants from plane-wave DFT: rev-vdW-DF2's structures and vibrations, and each functional's single points. Doses are 10 Pa of the precursor for 2 s and 100 Pa of each co-reactant for 10 s. optB88-vdW is close kin to rev-vdW-DF2, and RPBE has no dispersion, which can give a molecule a false barrier to landing. The model has only the film's own surface and buries free carbon only where a quantity says so, so it can miss the decomposition that ends a real window. It assumes that by-products never return, so that an uphill cycle can run, that a dose of Si or B limits itself, and that just one layer of a compound film can react in a cycle, and mixes freely. It also assumes that H and a co-reactant's own species don't crowd the precursor's, though in DFT's layers they do. Many windows rest on that, so a note gives rev-vdW-DF2's value with shared crowding where it differs. Each cycle has its own list of steps, whose choice can change a carbon-bearing precursor's growth hundreds of times, and decide whether there is any. A full layer can jam, since a step's products need their whole size in it, which can give a false lack of growth. Growth can be very sensitive to those sizes: making one residue 7% smaller cut one cycle's a hundredfold, and giving fragments that differ only in H their own sizes, in place of one, moved some onsets by over 200 K, in several functionals alike. Growth counts as the film's where it's near its composition, the precursor doesn't go on depositing with its residues, and no one foreign solid stays favoured, with over one atom a nm² of its foreign elements on the face, through all the doses (in unlimited growth, the precursor's) of the last cycle, or of most of the last ones where they swing. One usually is after some dose, so a real film may be impure. Growth doesn't count as self-limited where a longer dose of the precursor, or of a co-reactant with Al or Zn, was found to raise the deposit steeply, to several layers. All four functionals put every checked deposition from a halide, a carbonyl or RuO4 too far uphill, by about half of its enthalpy's mean size, so a lack of growth, or etching, may be false even where they agree. This model missed our pass mark against published processes (70% of each outcome right, and temperatures within 50 K, better than guessing their median and 75% in order). So did an earlier version, whose cases guided its changes. It ran at its own doses, on flat faces, and is fitted to no case, but wasn't built blind to any. Growth counted, self-limited or not, at any temperature that the paper tried, unless one foreign solid stayed favoured. The figures are rev-vdW-DF2's. Its new cases are too few for a pass. Of 6 processes that grew the metal, it grew it in 3, but all of those are just old cases with one more dose. In 6 that grew an oxide or a nitride, it grew no metal, but nothing else either. For 7 precursors, its temperatures of decomposition were a mean 219 K from the published ones (42% of the absolute temperature; +162 K with its sign), or 120 K (23%; +40 K) if their carbon can become graphite, against 85 K for guessing their median. Many of the published ones are only upper bounds, and one is disputed. On the old cases, which are no test of the changes, it grew the metal in 19 of the 24 that did (RPBE in 4, and rev-vdW-DF2 in 2 if every adsorbate crowds every other), and wrongly in 3 of the 11 that didn't. It was off by 78 K (16%; +58 K) in 18 lowest reported temperatures of growth, against 47 K for guessing, and by 267 K (50%; +255 K) in 8 of decomposition, or 126 K (24%; +37 K) with graphite, against 86 K. Temperatures outside 50 to 650 °C count as those ends, and without graphite 9 of the 15 precursors didn't decompose below 650 °C. Most of the processes that grew the metal burn the ligands of Ru, Rh or Ir, and none confirms the model's growth from a chloride, or of a silicide or an aluminide. The model also missed our pass mark on published processes for Co, Cu, Ni, Pt, W and four nitrides, with no silicide or aluminide among them. They were listed beforehand, but the model was then changed after runs on closely related cycles, and a few weren't calculated. In rev-vdW-DF2 it grew the metal in 13 of 15 that did (7 if every adsorbate crowds every other, and 4 in RPBE), though two of those were only a Cu precursor's own decomposition. The count stayed at 13 until more of nitrogen's steps were added, which made it 14, but that came after these results had been seen, so the gain is no test. It grew the metal in just 2 of 12 more that had been set aside as poorer tests. It grew a conducting nitride in 2 of 10 that did, and only from 450 °C. Of 28 that gave an oxide, another nitride or nothing, it wrongly grew the conductor in 11 (4 with that crowding), and nothing in 14. With O₂ or O₃ as the only co-reactant, all 12 processes of Co, Cu, Ni and W really gave oxides, but it gave the metal in 7. It was off by a mean 122 K (23% of the absolute temperature; +89 K with its sign) in 11 lowest reported temperatures of growth, most of all on the nitrides, against 79 K for guessing their median. In 11 temperatures of decomposition, many only bounds and none on Cu or Ni, it was off by 264 K (51%; +264 K), or 135 K (26%; +84 K) with graphite, against 66 K. Those figures count as 650 °C the 2 that didn't grow below that, and the 7 that didn't decompose (1 with graphite)."], "members": [{"member": "Ru(0001)", "note": "None up to 923 K in RPBE. With shared crowding, 773 K. At 300 °C rev-vdW-DF2 favours solid C after Ru(cymene)(chd), by 0.74 eV an atom; and RuO2 after O3, by 0.80 eV an atom. The model keeps such atoms on top, for another dose to remove, so a real film may be less pure, or that solid. The precursor's carbon has no sink in the model's main runs, so any that stays shuts the face, and limits the growth by assumption. A lack of deposition by the precursor alone, or a window's upper end, is therefore no sign that it's stable. In the other limit, if its carbon can also become graphite with no barrier, which may be too easy, the precursor alone first goes on depositing at 250 °C in rev-vdW-DF2. Only bare C atoms and chains become graphite, so any other fragments can jam the face, and delay that by over 100 K. Up to 400 °C the film is etched as RuO4 in only some functionals (350 to 400 °C in RPBE), so that may be their error.", "rev-vdW-DF2": 448.0, "r²SCAN+rVV10": 473.0, "optB88-vdW": 448.0}, {"member": "Ru(10-11)", "note": "None up to 923 K in RPBE. With shared crowding, 673 K. At 250 °C rev-vdW-DF2 favours solid C after Ru(cymene)(chd), by 0.54 eV an atom; and RuO2 after O3, by 0.75 eV an atom. The model keeps such atoms on top, for another dose to remove, so a real film may be less pure, or that solid. The precursor's carbon has no sink in the model's main runs, so any that stays shuts the face, and limits the growth by assumption. A lack of deposition by the precursor alone, or a window's upper end, is therefore no sign that it's stable. In the other limit, if its carbon can also become graphite with no barrier, which may be too easy, the precursor alone first goes on depositing at 300 °C in rev-vdW-DF2. Only bare C atoms and chains become graphite, so any other fragments can jam the face, and delay that by over 100 K. RuO3 leaves as fast as its vapour pressure in the model allows at 650 °C in r²SCAN+rVV10. That rate is an upper bound, and the pressure can be several powers of ten off, so any etching, onset or end of growth there is unsure. At 225 °C in rev-vdW-DF2; 275 °C in r²SCAN+rVV10 the cycles don't settle, but swing, and their mean is given. Such swings need the model's uniform layer, and may not be real. Up to 400 °C the film is etched as RuO4 in only some functionals (325 to 400 °C in RPBE), so that may be their error. Near or below the simulated amounts of O*, DFT's layers rebuild the face or react, so their saturation is unsure, and a real face may go on reacting.", "rev-vdW-DF2": 348.0, "r²SCAN+rVV10": 373.0, "optB88-vdW": 373.0}, {"member": "Ru(10-15)", "note": "Perhaps lower in optB88-vdW. With shared crowding, 648 K. At 275 °C rev-vdW-DF2 favours solid C after Ru(cymene)(chd), by 0.25 eV an atom; and RuO2 after O3, by 0.70 eV an atom; and C after H2, by 0.19 eV an atom. The model keeps such atoms on top, for another dose to remove, so a real film may be less pure, or that solid. At 150 °C in optB88-vdW; 100 °C in RPBE the deposit rises in step with the precursor's dose, though the precursor alone deposits almost nothing. That run has only the shared steps, and may crowd the precursor's own O, N or Si differently, so either result may be false. In the model all sites are alike, and each fragment and top has the best place that was found, so on this face every site can act as the step's edge, and the terraces have no paths of their own. As the precursor lands, a ligand already lets go of much of its hold on the metal, so its binding includes that, and its first barriers aren't those of the whole molecule. Whether a search finds such a form is partly chance, and can make similar precursors' binding differ by over 2 eV. The precursor's carbon has no sink in the model's main runs, so any that stays shuts the face, and limits the growth by assumption. A lack of deposition by the precursor alone, or a window's upper end, is therefore no sign that it's stable. In the other limit, if its carbon can also become graphite with no barrier, which may be too easy, the precursor alone first goes on depositing at 225 °C in rev-vdW-DF2. Only bare C atoms and chains become graphite, so any other fragments can jam the face, and delay that by over 100 K. RuO2 or RuO3 leaves as fast as its vapour pressure in the model allows at 550 to 650 °C in rev-vdW-DF2; 600 to 650 °C in r²SCAN+rVV10; 525 to 650 °C in optB88-vdW; 400 to 600 °C in RPBE. That rate is an upper bound, and the pressure can be several powers of ten off, so any etching, onset or end of growth there is unsure. Growth counts as self-limited at 350 to 450 °C in rev-vdW-DF2; 375 to 425 and 550 °C in optB88-vdW, though it's unlimited at a lower temperature. Only thresholds tell the two apart, so it may still rise in step with the dose. Up to 400 °C the film is etched as RuO4 in only some functionals (400 °C in RPBE), so that may be their error.", "rev-vdW-DF2": 423.0, "r²SCAN+rVV10": 448.0, "optB88-vdW": 323.0, "RPBE": 373.0}], "agreement": {"margin": 25.0, "all methods but RPBE": {"on_each_member's_sign": {"agree": 3, "disagree": 0}, "on_each_pair's_order": {"agree": 1, "disagree": 1, "too_close_to_tell": 1}}, "all methods": {"on_each_member's_sign": {"agree": 3, "disagree": 0}, "on_each_pair's_order": {"agree": 1, "disagree": 1, "too_close_to_tell": 1}}, "r²SCAN+rVV10 against rev-vdW-DF2": {"on_each_member's_sign": {"agree": 3, "disagree": 0}, "on_each_pair's_order": {"agree": 2, "disagree": 0, "too_close_to_tell": 1}, "mean_difference": 25.0, "mean_absolute_difference_as_percent_of_the_mean_size": 6.2, "mean_absolute_difference_in_changes_between_members_as_percent_of_their_mean_size": 0.0}, "optB88-vdW against rev-vdW-DF2": {"on_each_member's_sign": {"agree": 3, "disagree": 0}, "on_each_pair's_order": {"agree": 1, "disagree": 1, "too_close_to_tell": 1}, "mean_difference": -25.0, "mean_absolute_difference_as_percent_of_the_mean_size": 10.3, "mean_absolute_difference_in_changes_between_members_as_percent_of_their_mean_size": 125.0}}}, {"quantity": "the lowest temperature at which one dose of the precursor by itself leaves a C atom a nm² in broken ligands, in K", "methods_and_checks": ["Our own mean-field simulations of thermal ALD on one face of the film, every 25 °C from 50 to 650 °C, with rate constants from plane-wave DFT: rev-vdW-DF2's structures and vibrations, and each functional's single points. Doses are 10 Pa of the precursor for 2 s and 100 Pa of each co-reactant for 10 s. optB88-vdW is close kin to rev-vdW-DF2, and RPBE has no dispersion, which can give a molecule a false barrier to landing. The model has only the film's own surface and buries free carbon only where a quantity says so, so it can miss the decomposition that ends a real window. It assumes that by-products never return, so that an uphill cycle can run, that a dose of Si or B limits itself, and that just one layer of a compound film can react in a cycle, and mixes freely. It also assumes that H and a co-reactant's own species don't crowd the precursor's, though in DFT's layers they do. Many windows rest on that, so a note gives rev-vdW-DF2's value with shared crowding where it differs. Each cycle has its own list of steps, whose choice can change a carbon-bearing precursor's growth hundreds of times, and decide whether there is any. A full layer can jam, since a step's products need their whole size in it, which can give a false lack of growth. Growth can be very sensitive to those sizes: making one residue 7% smaller cut one cycle's a hundredfold, and giving fragments that differ only in H their own sizes, in place of one, moved some onsets by over 200 K, in several functionals alike. Growth counts as the film's where it's near its composition, the precursor doesn't go on depositing with its residues, and no one foreign solid stays favoured, with over one atom a nm² of its foreign elements on the face, through all the doses (in unlimited growth, the precursor's) of the last cycle, or of most of the last ones where they swing. One usually is after some dose, so a real film may be impure. Growth doesn't count as self-limited where a longer dose of the precursor, or of a co-reactant with Al or Zn, was found to raise the deposit steeply, to several layers. All four functionals put every checked deposition from a halide, a carbonyl or RuO4 too far uphill, by about half of its enthalpy's mean size, so a lack of growth, or etching, may be false even where they agree. This model missed our pass mark against published processes (70% of each outcome right, and temperatures within 50 K, better than guessing their median and 75% in order). So did an earlier version, whose cases guided its changes. It ran at its own doses, on flat faces, and is fitted to no case, but wasn't built blind to any. Growth counted, self-limited or not, at any temperature that the paper tried, unless one foreign solid stayed favoured. The figures are rev-vdW-DF2's. Its new cases are too few for a pass. Of 6 processes that grew the metal, it grew it in 3, but all of those are just old cases with one more dose. In 6 that grew an oxide or a nitride, it grew no metal, but nothing else either. For 7 precursors, its temperatures of decomposition were a mean 219 K from the published ones (42% of the absolute temperature; +162 K with its sign), or 120 K (23%; +40 K) if their carbon can become graphite, against 85 K for guessing their median. Many of the published ones are only upper bounds, and one is disputed. On the old cases, which are no test of the changes, it grew the metal in 19 of the 24 that did (RPBE in 4, and rev-vdW-DF2 in 2 if every adsorbate crowds every other), and wrongly in 3 of the 11 that didn't. It was off by 78 K (16%; +58 K) in 18 lowest reported temperatures of growth, against 47 K for guessing, and by 267 K (50%; +255 K) in 8 of decomposition, or 126 K (24%; +37 K) with graphite, against 86 K. Temperatures outside 50 to 650 °C count as those ends, and without graphite 9 of the 15 precursors didn't decompose below 650 °C. Most of the processes that grew the metal burn the ligands of Ru, Rh or Ir, and none confirms the model's growth from a chloride, or of a silicide or an aluminide. The model also missed our pass mark on published processes for Co, Cu, Ni, Pt, W and four nitrides, with no silicide or aluminide among them. They were listed beforehand, but the model was then changed after runs on closely related cycles, and a few weren't calculated. In rev-vdW-DF2 it grew the metal in 13 of 15 that did (7 if every adsorbate crowds every other, and 4 in RPBE), though two of those were only a Cu precursor's own decomposition. The count stayed at 13 until more of nitrogen's steps were added, which made it 14, but that came after these results had been seen, so the gain is no test. It grew the metal in just 2 of 12 more that had been set aside as poorer tests. It grew a conducting nitride in 2 of 10 that did, and only from 450 °C. Of 28 that gave an oxide, another nitride or nothing, it wrongly grew the conductor in 11 (4 with that crowding), and nothing in 14. With O₂ or O₃ as the only co-reactant, all 12 processes of Co, Cu, Ni and W really gave oxides, but it gave the metal in 7. It was off by a mean 122 K (23% of the absolute temperature; +89 K with its sign) in 11 lowest reported temperatures of growth, most of all on the nitrides, against 79 K for guessing their median. In 11 temperatures of decomposition, many only bounds and none on Cu or Ni, it was off by 264 K (51%; +264 K), or 135 K (26%; +84 K) with graphite, against 66 K. Those figures count as 650 °C the 2 that didn't grow below that, and the 7 that didn't decompose (1 with graphite)."], "members": [{"member": "Ru(0001)", "note": "None up to 923 K in RPBE. Perhaps lower in rev-vdW-DF2, r²SCAN+rVV10 and optB88-vdW. The precursor's carbon has no sink in the model's main runs, so any that stays shuts the face, and limits the growth by assumption. A lack of deposition by the precursor alone, or a window's upper end, is therefore no sign that it's stable. In the other limit, if its carbon can also become graphite with no barrier, which may be too easy, the precursor alone first goes on depositing at 250 °C in rev-vdW-DF2. Only bare C atoms and chains become graphite, so any other fragments can jam the face, and delay that by over 100 K.", "rev-vdW-DF2": 323.0, "r²SCAN+rVV10": 323.0, "optB88-vdW": 323.0}, {"member": "Ru(10-11)", "note": "None up to 923 K in RPBE. Perhaps lower in rev-vdW-DF2, r²SCAN+rVV10 and optB88-vdW. The precursor's carbon has no sink in the model's main runs, so any that stays shuts the face, and limits the growth by assumption. A lack of deposition by the precursor alone, or a window's upper end, is therefore no sign that it's stable. In the other limit, if its carbon can also become graphite with no barrier, which may be too easy, the precursor alone first goes on depositing at 300 °C in rev-vdW-DF2. Only bare C atoms and chains become graphite, so any other fragments can jam the face, and delay that by over 100 K.", "rev-vdW-DF2": 323.0, "r²SCAN+rVV10": 323.0, "optB88-vdW": 323.0}, {"member": "Ru(10-15)", "note": "Perhaps lower in rev-vdW-DF2, r²SCAN+rVV10, optB88-vdW and RPBE. At 150 °C in optB88-vdW; 100 °C in RPBE the deposit rises in step with the precursor's dose, though the precursor alone deposits almost nothing. That run has only the shared steps, and may crowd the precursor's own O, N or Si differently, so either result may be false. In the model all sites are alike, and each fragment and top has the best place that was found, so on this face every site can act as the step's edge, and the terraces have no paths of their own. As the precursor lands, a ligand already lets go of much of its hold on the metal, so its binding includes that, and its first barriers aren't those of the whole molecule. Whether a search finds such a form is partly chance, and can make similar precursors' binding differ by over 2 eV. The precursor's carbon has no sink in the model's main runs, so any that stays shuts the face, and limits the growth by assumption. A lack of deposition by the precursor alone, or a window's upper end, is therefore no sign that it's stable. In the other limit, if its carbon can also become graphite with no barrier, which may be too easy, the precursor alone first goes on depositing at 225 °C in rev-vdW-DF2. Only bare C atoms and chains become graphite, so any other fragments can jam the face, and delay that by over 100 K.", "rev-vdW-DF2": 323.0, "r²SCAN+rVV10": 323.0, "optB88-vdW": 323.0, "RPBE": 323.0}], "agreement": {"margin": 25.0, "all methods but RPBE": {"on_each_member's_sign": {"agree": 3, "disagree": 0}, "on_each_pair's_order": {"agree": 0, "disagree": 0, "too_close_to_tell": 3}}, "all methods": {"on_each_member's_sign": {"agree": 3, "disagree": 0}, "on_each_pair's_order": {"agree": 0, "disagree": 0, "too_close_to_tell": 3}}, "r²SCAN+rVV10 against rev-vdW-DF2": {"on_each_member's_sign": {"agree": 3, "disagree": 0}, "on_each_pair's_order": {"agree": 0, "disagree": 0, "too_close_to_tell": 3}, "mean_difference": 0.0, "mean_absolute_difference_as_percent_of_the_mean_size": 0.0, "mean_absolute_difference_in_changes_between_members_as_percent_of_their_mean_size": null}, "optB88-vdW against rev-vdW-DF2": {"on_each_member's_sign": {"agree": 3, "disagree": 0}, "on_each_pair's_order": {"agree": 0, "disagree": 0, "too_close_to_tell": 3}, "mean_difference": 0.0, "mean_absolute_difference_as_percent_of_the_mean_size": 0.0, "mean_absolute_difference_in_changes_between_members_as_percent_of_their_mean_size": null}}}, {"quantity": "the lowest temperature at which the precursor by itself goes on depositing if its carbon can also become graphite with no barrier, in K", "methods_and_checks": ["Our own mean-field simulations of thermal ALD on one face of the film, every 25 °C from 50 to 650 °C, with rate constants from plane-wave DFT: rev-vdW-DF2's structures and vibrations, and each functional's single points. Doses are 10 Pa of the precursor for 2 s and 100 Pa of each co-reactant for 10 s. optB88-vdW is close kin to rev-vdW-DF2, and RPBE has no dispersion, which can give a molecule a false barrier to landing. The model has only the film's own surface and buries free carbon only where a quantity says so, so it can miss the decomposition that ends a real window. It assumes that by-products never return, so that an uphill cycle can run, that a dose of Si or B limits itself, and that just one layer of a compound film can react in a cycle, and mixes freely. It also assumes that H and a co-reactant's own species don't crowd the precursor's, though in DFT's layers they do. Many windows rest on that, so a note gives rev-vdW-DF2's value with shared crowding where it differs. Each cycle has its own list of steps, whose choice can change a carbon-bearing precursor's growth hundreds of times, and decide whether there is any. A full layer can jam, since a step's products need their whole size in it, which can give a false lack of growth. Growth can be very sensitive to those sizes: making one residue 7% smaller cut one cycle's a hundredfold, and giving fragments that differ only in H their own sizes, in place of one, moved some onsets by over 200 K, in several functionals alike. Growth counts as the film's where it's near its composition, the precursor doesn't go on depositing with its residues, and no one foreign solid stays favoured, with over one atom a nm² of its foreign elements on the face, through all the doses (in unlimited growth, the precursor's) of the last cycle, or of most of the last ones where they swing. One usually is after some dose, so a real film may be impure. Growth doesn't count as self-limited where a longer dose of the precursor, or of a co-reactant with Al or Zn, was found to raise the deposit steeply, to several layers. All four functionals put every checked deposition from a halide, a carbonyl or RuO4 too far uphill, by about half of its enthalpy's mean size, so a lack of growth, or etching, may be false even where they agree. This model missed our pass mark against published processes (70% of each outcome right, and temperatures within 50 K, better than guessing their median and 75% in order). So did an earlier version, whose cases guided its changes. It ran at its own doses, on flat faces, and is fitted to no case, but wasn't built blind to any. Growth counted, self-limited or not, at any temperature that the paper tried, unless one foreign solid stayed favoured. The figures are rev-vdW-DF2's. Its new cases are too few for a pass. Of 6 processes that grew the metal, it grew it in 3, but all of those are just old cases with one more dose. In 6 that grew an oxide or a nitride, it grew no metal, but nothing else either. For 7 precursors, its temperatures of decomposition were a mean 219 K from the published ones (42% of the absolute temperature; +162 K with its sign), or 120 K (23%; +40 K) if their carbon can become graphite, against 85 K for guessing their median. Many of the published ones are only upper bounds, and one is disputed. On the old cases, which are no test of the changes, it grew the metal in 19 of the 24 that did (RPBE in 4, and rev-vdW-DF2 in 2 if every adsorbate crowds every other), and wrongly in 3 of the 11 that didn't. It was off by 78 K (16%; +58 K) in 18 lowest reported temperatures of growth, against 47 K for guessing, and by 267 K (50%; +255 K) in 8 of decomposition, or 126 K (24%; +37 K) with graphite, against 86 K. Temperatures outside 50 to 650 °C count as those ends, and without graphite 9 of the 15 precursors didn't decompose below 650 °C. Most of the processes that grew the metal burn the ligands of Ru, Rh or Ir, and none confirms the model's growth from a chloride, or of a silicide or an aluminide. The model also missed our pass mark on published processes for Co, Cu, Ni, Pt, W and four nitrides, with no silicide or aluminide among them. They were listed beforehand, but the model was then changed after runs on closely related cycles, and a few weren't calculated. In rev-vdW-DF2 it grew the metal in 13 of 15 that did (7 if every adsorbate crowds every other, and 4 in RPBE), though two of those were only a Cu precursor's own decomposition. The count stayed at 13 until more of nitrogen's steps were added, which made it 14, but that came after these results had been seen, so the gain is no test. It grew the metal in just 2 of 12 more that had been set aside as poorer tests. It grew a conducting nitride in 2 of 10 that did, and only from 450 °C. Of 28 that gave an oxide, another nitride or nothing, it wrongly grew the conductor in 11 (4 with that crowding), and nothing in 14. With O₂ or O₃ as the only co-reactant, all 12 processes of Co, Cu, Ni and W really gave oxides, but it gave the metal in 7. It was off by a mean 122 K (23% of the absolute temperature; +89 K with its sign) in 11 lowest reported temperatures of growth, most of all on the nitrides, against 79 K for guessing their median. In 11 temperatures of decomposition, many only bounds and none on Cu or Ni, it was off by 264 K (51%; +264 K), or 135 K (26%; +84 K) with graphite, against 66 K. Those figures count as 650 °C the 2 that didn't grow below that, and the 7 that didn't decompose (1 with graphite)."], "members": [{"member": "Ru(0001)", "note": "No temperature can be given in RPBE. The precursor's carbon has no sink in the model's main runs, so any that stays shuts the face, and limits the growth by assumption. A lack of deposition by the precursor alone, or a window's upper end, is therefore no sign that it's stable. In the other limit, if its carbon can also become graphite with no barrier, which may be too easy, the precursor alone first goes on depositing at 250 °C in rev-vdW-DF2. Only bare C atoms and chains become graphite, so any other fragments can jam the face, and delay that by over 100 K.", "rev-vdW-DF2": 523.0, "r²SCAN+rVV10": 573.0, "optB88-vdW": 498.0}, {"member": "Ru(10-11)", "note": "No temperature can be given in RPBE. The precursor's carbon has no sink in the model's main runs, so any that stays shuts the face, and limits the growth by assumption. A lack of deposition by the precursor alone, or a window's upper end, is therefore no sign that it's stable. In the other limit, if its carbon can also become graphite with no barrier, which may be too easy, the precursor alone first goes on depositing at 300 °C in rev-vdW-DF2. Only bare C atoms and chains become graphite, so any other fragments can jam the face, and delay that by over 100 K.", "rev-vdW-DF2": 573.0, "r²SCAN+rVV10": 623.0, "optB88-vdW": 573.0}, {"member": "Ru(10-15)", "note": "With shared crowding, 423 K. At 150 °C in optB88-vdW; 100 °C in RPBE the deposit rises in step with the precursor's dose, though the precursor alone deposits almost nothing. That run has only the shared steps, and may crowd the precursor's own O, N or Si differently, so either result may be false. In the model all sites are alike, and each fragment and top has the best place that was found, so on this face every site can act as the step's edge, and the terraces have no paths of their own. As the precursor lands, a ligand already lets go of much of its hold on the metal, so its binding includes that, and its first barriers aren't those of the whole molecule. Whether a search finds such a form is partly chance, and can make similar precursors' binding differ by over 2 eV. The precursor's carbon has no sink in the model's main runs, so any that stays shuts the face, and limits the growth by assumption. A lack of deposition by the precursor alone, or a window's upper end, is therefore no sign that it's stable. In the other limit, if its carbon can also become graphite with no barrier, which may be too easy, the precursor alone first goes on depositing at 225 °C in rev-vdW-DF2. Only bare C atoms and chains become graphite, so any other fragments can jam the face, and delay that by over 100 K.", "rev-vdW-DF2": 498.0, "r²SCAN+rVV10": 548.0, "optB88-vdW": 448.0, "RPBE": 398.0}], "agreement": {"margin": 25.0, "all methods but RPBE": {"on_each_member's_sign": {"agree": 3, "disagree": 0}, "on_each_pair's_order": {"agree": 2, "disagree": 0, "too_close_to_tell": 1}}, "all methods": {"on_each_member's_sign": {"agree": 3, "disagree": 0}, "on_each_pair's_order": {"agree": 2, "disagree": 0, "too_close_to_tell": 1}}, "r²SCAN+rVV10 against rev-vdW-DF2": {"on_each_member's_sign": {"agree": 3, "disagree": 0}, "on_each_pair's_order": {"agree": 2, "disagree": 0, "too_close_to_tell": 1}, "mean_difference": 50.0, "mean_absolute_difference_as_percent_of_the_mean_size": 9.4, "mean_absolute_difference_in_changes_between_members_as_percent_of_their_mean_size": 0.0}, "optB88-vdW against rev-vdW-DF2": {"on_each_member's_sign": {"agree": 3, "disagree": 0}, "on_each_pair's_order": {"agree": 2, "disagree": 0, "too_close_to_tell": 1}, "mean_difference": -25.0, "mean_absolute_difference_as_percent_of_the_mean_size": 4.7, "mean_absolute_difference_in_changes_between_members_as_percent_of_their_mean_size": 66.7}}}, {"quantity": "the width of the film's window of self-limited growth up to 400 °C, in K (25 for each temperature in it)", "methods_and_checks": ["Our own mean-field simulations of thermal ALD on one face of the film, every 25 °C from 50 to 650 °C, with rate constants from plane-wave DFT: rev-vdW-DF2's structures and vibrations, and each functional's single points. Doses are 10 Pa of the precursor for 2 s and 100 Pa of each co-reactant for 10 s. optB88-vdW is close kin to rev-vdW-DF2, and RPBE has no dispersion, which can give a molecule a false barrier to landing. The model has only the film's own surface and buries free carbon only where a quantity says so, so it can miss the decomposition that ends a real window. It assumes that by-products never return, so that an uphill cycle can run, that a dose of Si or B limits itself, and that just one layer of a compound film can react in a cycle, and mixes freely. It also assumes that H and a co-reactant's own species don't crowd the precursor's, though in DFT's layers they do. Many windows rest on that, so a note gives rev-vdW-DF2's value with shared crowding where it differs. Each cycle has its own list of steps, whose choice can change a carbon-bearing precursor's growth hundreds of times, and decide whether there is any. A full layer can jam, since a step's products need their whole size in it, which can give a false lack of growth. Growth can be very sensitive to those sizes: making one residue 7% smaller cut one cycle's a hundredfold, and giving fragments that differ only in H their own sizes, in place of one, moved some onsets by over 200 K, in several functionals alike. Growth counts as the film's where it's near its composition, the precursor doesn't go on depositing with its residues, and no one foreign solid stays favoured, with over one atom a nm² of its foreign elements on the face, through all the doses (in unlimited growth, the precursor's) of the last cycle, or of most of the last ones where they swing. One usually is after some dose, so a real film may be impure. Growth doesn't count as self-limited where a longer dose of the precursor, or of a co-reactant with Al or Zn, was found to raise the deposit steeply, to several layers. All four functionals put every checked deposition from a halide, a carbonyl or RuO4 too far uphill, by about half of its enthalpy's mean size, so a lack of growth, or etching, may be false even where they agree. This model missed our pass mark against published processes (70% of each outcome right, and temperatures within 50 K, better than guessing their median and 75% in order). So did an earlier version, whose cases guided its changes. It ran at its own doses, on flat faces, and is fitted to no case, but wasn't built blind to any. Growth counted, self-limited or not, at any temperature that the paper tried, unless one foreign solid stayed favoured. The figures are rev-vdW-DF2's. Its new cases are too few for a pass. Of 6 processes that grew the metal, it grew it in 3, but all of those are just old cases with one more dose. In 6 that grew an oxide or a nitride, it grew no metal, but nothing else either. For 7 precursors, its temperatures of decomposition were a mean 219 K from the published ones (42% of the absolute temperature; +162 K with its sign), or 120 K (23%; +40 K) if their carbon can become graphite, against 85 K for guessing their median. Many of the published ones are only upper bounds, and one is disputed. On the old cases, which are no test of the changes, it grew the metal in 19 of the 24 that did (RPBE in 4, and rev-vdW-DF2 in 2 if every adsorbate crowds every other), and wrongly in 3 of the 11 that didn't. It was off by 78 K (16%; +58 K) in 18 lowest reported temperatures of growth, against 47 K for guessing, and by 267 K (50%; +255 K) in 8 of decomposition, or 126 K (24%; +37 K) with graphite, against 86 K. Temperatures outside 50 to 650 °C count as those ends, and without graphite 9 of the 15 precursors didn't decompose below 650 °C. Most of the processes that grew the metal burn the ligands of Ru, Rh or Ir, and none confirms the model's growth from a chloride, or of a silicide or an aluminide. The model also missed our pass mark on published processes for Co, Cu, Ni, Pt, W and four nitrides, with no silicide or aluminide among them. They were listed beforehand, but the model was then changed after runs on closely related cycles, and a few weren't calculated. In rev-vdW-DF2 it grew the metal in 13 of 15 that did (7 if every adsorbate crowds every other, and 4 in RPBE), though two of those were only a Cu precursor's own decomposition. The count stayed at 13 until more of nitrogen's steps were added, which made it 14, but that came after these results had been seen, so the gain is no test. It grew the metal in just 2 of 12 more that had been set aside as poorer tests. It grew a conducting nitride in 2 of 10 that did, and only from 450 °C. Of 28 that gave an oxide, another nitride or nothing, it wrongly grew the conductor in 11 (4 with that crowding), and nothing in 14. With O₂ or O₃ as the only co-reactant, all 12 processes of Co, Cu, Ni and W really gave oxides, but it gave the metal in 7. It was off by a mean 122 K (23% of the absolute temperature; +89 K with its sign) in 11 lowest reported temperatures of growth, most of all on the nitrides, against 79 K for guessing their median. In 11 temperatures of decomposition, many only bounds and none on Cu or Ni, it was off by 264 K (51%; +264 K), or 135 K (26%; +84 K) with graphite, against 66 K. Those figures count as 650 °C the 2 that didn't grow below that, and the 7 that didn't decompose (1 with graphite)."], "members": [{"member": "Ru(0001)", "note": "With shared crowding, 0 K. The precursor's own deposition leaves 75 K of rev-vdW-DF2's window if its carbon can also become graphite with no barrier. At 300 °C rev-vdW-DF2 favours solid C after Ru(cymene)(chd), by 0.74 eV an atom; and RuO2 after O3, by 0.80 eV an atom. The model keeps such atoms on top, for another dose to remove, so a real film may be less pure, or that solid. The precursor's carbon has no sink in the model's main runs, so any that stays shuts the face, and limits the growth by assumption. A lack of deposition by the precursor alone, or a window's upper end, is therefore no sign that it's stable. In the other limit, if its carbon can also become graphite with no barrier, which may be too easy, the precursor alone first goes on depositing at 250 °C in rev-vdW-DF2. Only bare C atoms and chains become graphite, so any other fragments can jam the face, and delay that by over 100 K. Up to 400 °C the film is etched as RuO4 in only some functionals (350 to 400 °C in RPBE), so that may be their error.", "rev-vdW-DF2": 250.0, "r²SCAN+rVV10": 225.0, "optB88-vdW": 250.0, "RPBE": 0.0}, {"member": "Ru(10-11)", "note": "With shared crowding, 25 K. The precursor's own deposition leaves 200 K of rev-vdW-DF2's window if its carbon can also become graphite with no barrier. At 250 °C rev-vdW-DF2 favours solid C after Ru(cymene)(chd), by 0.54 eV an atom; and RuO2 after O3, by 0.75 eV an atom. The model keeps such atoms on top, for another dose to remove, so a real film may be less pure, or that solid. The precursor's carbon has no sink in the model's main runs, so any that stays shuts the face, and limits the growth by assumption. A lack of deposition by the precursor alone, or a window's upper end, is therefore no sign that it's stable. In the other limit, if its carbon can also become graphite with no barrier, which may be too easy, the precursor alone first goes on depositing at 300 °C in rev-vdW-DF2. Only bare C atoms and chains become graphite, so any other fragments can jam the face, and delay that by over 100 K. RuO3 leaves as fast as its vapour pressure in the model allows at 650 °C in r²SCAN+rVV10. That rate is an upper bound, and the pressure can be several powers of ten off, so any etching, onset or end of growth there is unsure. At 225 °C in rev-vdW-DF2; 275 °C in r²SCAN+rVV10 the cycles don't settle, but swing, and their mean is given. Such swings need the model's uniform layer, and may not be real. Up to 400 °C the film is etched as RuO4 in only some functionals (325 to 400 °C in RPBE), so that may be their error. Near or below the simulated amounts of O*, DFT's layers rebuild the face or react, so their saturation is unsure, and a real face may go on reacting.", "rev-vdW-DF2": 325.0, "r²SCAN+rVV10": 225.0, "optB88-vdW": 300.0, "RPBE": 0.0}, {"member": "Ru(10-15)", "note": "With shared crowding, 50 K. The precursor's own deposition leaves 100 K of rev-vdW-DF2's window if its carbon can also become graphite with no barrier. At 275 °C rev-vdW-DF2 favours solid C after Ru(cymene)(chd), by 0.25 eV an atom; and RuO2 after O3, by 0.70 eV an atom; and C after H2, by 0.19 eV an atom. The model keeps such atoms on top, for another dose to remove, so a real film may be less pure, or that solid. At 150 °C in optB88-vdW; 100 °C in RPBE the deposit rises in step with the precursor's dose, though the precursor alone deposits almost nothing. That run has only the shared steps, and may crowd the precursor's own O, N or Si differently, so either result may be false. In the model all sites are alike, and each fragment and top has the best place that was found, so on this face every site can act as the step's edge, and the terraces have no paths of their own. As the precursor lands, a ligand already lets go of much of its hold on the metal, so its binding includes that, and its first barriers aren't those of the whole molecule. Whether a search finds such a form is partly chance, and can make similar precursors' binding differ by over 2 eV. The precursor's carbon has no sink in the model's main runs, so any that stays shuts the face, and limits the growth by assumption. A lack of deposition by the precursor alone, or a window's upper end, is therefore no sign that it's stable. In the other limit, if its carbon can also become graphite with no barrier, which may be too easy, the precursor alone first goes on depositing at 225 °C in rev-vdW-DF2. Only bare C atoms and chains become graphite, so any other fragments can jam the face, and delay that by over 100 K. RuO2 or RuO3 leaves as fast as its vapour pressure in the model allows at 550 to 650 °C in rev-vdW-DF2; 600 to 650 °C in r²SCAN+rVV10; 525 to 650 °C in optB88-vdW; 400 to 600 °C in RPBE. That rate is an upper bound, and the pressure can be several powers of ten off, so any etching, onset or end of growth there is unsure. Growth counts as self-limited at 350 to 450 °C in rev-vdW-DF2; 375 to 425 and 550 °C in optB88-vdW, though it's unlimited at a lower temperature. Only thresholds tell the two apart, so it may still rise in step with the dose. Up to 400 °C the film is etched as RuO4 in only some functionals (400 °C in RPBE), so that may be their error.", "rev-vdW-DF2": 250.0, "r²SCAN+rVV10": 150.0, "optB88-vdW": 50.0, "RPBE": 0.0}], "agreement": {"margin": 25.0, "all methods but RPBE": {"on_each_member's_sign": {"agree": 3, "disagree": 0}, "on_each_pair's_order": {"agree": 1, "disagree": 0, "too_close_to_tell": 2}}, "all methods": {"on_each_member's_sign": {"agree": 0, "disagree": 0, "too_close_to_tell": 3}, "on_each_pair's_order": {"agree": 0, "disagree": 0, "too_close_to_tell": 3}}, "r²SCAN+rVV10 against rev-vdW-DF2": {"on_each_member's_sign": {"agree": 3, "disagree": 0}, "on_each_pair's_order": {"agree": 1, "disagree": 0, "too_close_to_tell": 2}, "mean_difference": -75.0, "mean_absolute_difference_as_percent_of_the_mean_size": 27.3, "mean_absolute_difference_in_changes_between_members_as_percent_of_their_mean_size": 100.0}, "optB88-vdW against rev-vdW-DF2": {"on_each_member's_sign": {"agree": 3, "disagree": 0}, "on_each_pair's_order": {"agree": 2, "disagree": 0, "too_close_to_tell": 1}, "mean_difference": -75.0, "mean_absolute_difference_as_percent_of_the_mean_size": 27.3, "mean_absolute_difference_in_changes_between_members_as_percent_of_their_mean_size": 266.7}, "RPBE against rev-vdW-DF2": {"on_each_member's_sign": {"agree": 0, "disagree": 0, "too_close_to_tell": 3}, "on_each_pair's_order": {"agree": 0, "disagree": 0, "too_close_to_tell": 3}, "mean_difference": -275.0, "mean_absolute_difference_as_percent_of_the_mean_size": 100.0, "mean_absolute_difference_in_changes_between_members_as_percent_of_their_mean_size": 100.0}}}]}